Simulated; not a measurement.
{"property": "how strain changes a point defect's energies", "host": "wurtzite GaN", "formula": "GaN", "defect": "Ni on a site of Ga", "symbol": "Ni_Ga", "method": "Plane-wave PAW DFT, in a supercell of 300 sites with one k-point at Γ, Gaussian smearing of 0.01 eV and no symmetry, at 0 K and without vibrations, dispersion or spin–orbit coupling. Each charge starts from its own lowest site, structure and spin, which a search of many sites, rebonded shapes and random moves had found in r²SCAN and HSE06, without strain. HSE06 relaxed the atoms to 0.005 eV/Å without strain, and to 0.01 at each strain of the series. DD-r²SCAN and r²SCAN each moved the atoms again, without strain. Each method has its own lattice and elastic constants, and its cutoff's middle is 510 eV in HSE06, 570 eV in DD-r²SCAN and 570 eV in r²SCAN. DD-r²SCAN is a dielectric-dependent global hybrid on r²SCAN, whose 18.4% of exact exchange is the inverse of r²SCAN's optical permittivity. G₀W₀ gives only the slope of the host's gap, on r²SCAN's orbitals and lattice and among 6×6×2 k-points, and warned that its gap or screening isn't converged. Each relaxed cell was searched for lower electronic states, with an open shell's net spin held. A strained one starts from the unstrained structure and magnetic order, so another form may come lower under strain. Dipoles come from the stress less the perfect supercell's, averaged over the defect's own symmetry. Charged formation energies have Kumagai and Oba's correction, with r²SCAN's static permittivity and its slope in the strain. Their dipoles take the band edge's own slope, in place of the program's estimated offset.", "known_error": "Against measurements, and as a share of their mean size, HSE06 missed the volumes of 12 dopants in Si, Ge, GaAs and diamond by 20% on average, the pressure shifts of 16 levels in Si, Ge, GaAs and InP by 19%, and the traceless dipoles of 6 defects in Si and diamond by 26%, with every clear sign right. Most of those levels' shifts are largely the band's own. No other host was checked, and so no oxide or nitride.", "definitions": "Strain and stress are positive in tension. The conventional cell's a lies along x and its b in the plane of x and y, and tensors are listed as xx, yy, zz, yz, xz and xy. The elastic dipole is minus the formation energy's slope in the strain, with the atoms' chemical potentials fixed. The relaxation volume is that energy's slope in the pressure, where 1 Å³ is 6.24 meV/GPa. It's the crystal's change of volume at a fixed number of sites. An atom's listed neighbours are only its nearest, and may leave out bonds that are over about a tenth longer. A charged defect's values depend on where its electrons go, and have the Fermi level tied to the valence band's top unless they name the conduction band. Where a strain splits either edge, dipoles and slopes take its mean, while the series takes the highest valence state and the lowest conduction one. Under biaxial strain the crystal is a film on the named plane with a free face, and under uniaxial stress a bar along the named direction with free sides, both by linear elasticity. Slopes are for the printed orientation under each equivalent plane or direction. The series takes at each sign the one that lowers the energy most, as if the defect could turn. Each charge is oriented and turned by itself, so the difference of two charges' printed slopes needn't be a level's. The values hold only for the printed form and its copies under the host's symmetry. Any form on an unlike site or along an unlike bond (basal instead of along c, or the reverse) wasn't strained, though it can lie close in energy and have slopes of the other sign.", "notes": ["At a biaxial strain of -2% in HSE06, the charge -1 may have changed its form, as its energy is 28 meV lower than the stresses account for."], "host_crystal": {"space_group": "P6_3mc", "a_b_c_Å": {"HSE06": [3.185, 3.185, 5.178], "DD-r²SCAN": [3.171, 3.171, 5.157], "r²SCAN": [3.184, 3.184, 5.184]}, "volume_per_atom_Å3": {"HSE06": 11.37, "DD-r²SCAN": 11.23, "r²SCAN": 11.38}, "bulk_modulus_GPa": {"HSE06": 199, "DD-r²SCAN": 209, "r²SCAN": 196}, "elastic_constants_in_HSE06_GPa": {"C11": 368, "C12": 134, "C13": 96, "C33": 402, "C44": 101, "C66": 117}, "band_gap_eV": {"HSE06": 3.22, "DD-r²SCAN": 3.81, "r²SCAN": 2.37}, "gap_under_pressure_meV_per_GPa": {"HSE06": 38.6, "DD-r²SCAN": 37.6, "r²SCAN": 35.7, "G₀W₀": 46.2}, "dipole_to_add_per_unit_charge_for_the_conduction_band_in_HSE06_eV": [5.9, 5.9, 11.2, 0.0, 0.0, 0.0]}, "states": [{"charge": 0, "net_spin_μB": 3, "structure_in_HSE06": {"point_group_within_0.04_Å": "3m", "in_words": "One Ni has 4 N at 1.94 to 1.95 Å, and lies on a site of Ga, which in the perfect crystal has 4 neighbours at a mean 1.95 Å. The largest moments, in μB, are 1.97 on Ni, 0.19 on N, 0.19 on N and 0.19 on N.", "nearest_atoms_Å": ["Ni 0.00 0.00 0.00", "N 1.59 -0.92 -0.63", "N 0.00 1.83 -0.63", "N -1.59 -0.92 -0.63", "N 0.00 0.00 1.95"]}, "Bader_charges_and_volumes_in_HSE06": "Ni +1.27 e and 9.6 Å³; the perfect host's Ga +1.69 e and 9.1 Å³; the perfect host's N -1.69 e and 13.7 Å³", "elastic_dipole_eV": {"HSE06": [-0.9, -0.9, -0.8, 0.0, 0.0, 0.0], "DD-r²SCAN": [-0.9, -0.9, -0.7, 0.0, 0.0, 0.0], "r²SCAN": [-0.9, -0.9, -0.7, 0.0, 0.0, 0.0]}, "relaxation_volume_Å3": {"HSE06": -0.7, "DD-r²SCAN": -0.6, "r²SCAN": -0.7}, "slopes_of_the_formation_energy": {"meV_per_%_of_biaxial_strain": {"(0 0 1)": {"HSE06": 15, "DD-r²SCAN": 13, "r²SCAN": 15}}, "meV_per_%_of_strain_under_uniaxial_stress": {"[1 0 0], [1 1 0], [0 1 0]": {"HSE06": 5, "DD-r²SCAN": 5, "r²SCAN": 5}}}}, {"charge": -1, "net_spin_μB": 2, "structure_in_HSE06": {"point_group_within_0.04_Å": "m", "in_words": "One Ni has 4 N at 2.01 to 2.03 Å, and lies on a site of Ga, which in the perfect crystal has 4 neighbours at a mean 1.95 Å. The largest moments, in μB, are 1.70 on Ni.", "nearest_atoms_Å": ["Ni 0.00 0.00 0.00", "N 1.63 -1.00 -0.62", "N -1.63 -1.00 -0.62", "N 0.00 -0.04 2.02", "N 0.00 1.92 -0.65"]}, "Bader_charges_and_volumes_in_HSE06": "Ni +1.09 e and 10.6 Å³", "elastic_dipole_eV": {"HSE06": [0.7, 2.8, 2.9, -0.4, 0.0, 0.0], "DD-r²SCAN": [0.9, 3.0, 3.2, -0.4, 0.0, 0.0], "r²SCAN": [-0.3, 2.1, 2.3, -0.5, 0.0, 0.0]}, "relaxation_volume_Å3": {"HSE06": 1.7, "DD-r²SCAN": 1.8, "r²SCAN": 1.1}, "relaxation_volume_with_the_Fermi_level_at_the_conduction_band_Å3": {"HSE06": -4.5, "DD-r²SCAN": -4.2, "r²SCAN": -4.6}, "slopes_of_the_formation_energy": {"meV_per_%_of_biaxial_strain": {"(0 0 1)": {"HSE06": -21, "DD-r²SCAN": -23, "r²SCAN": -7}}, "meV_per_%_of_strain_under_uniaxial_stress": {"[1 0 0]": {"HSE06": 7, "DD-r²SCAN": 6, "r²SCAN": 13}, "[1 1 0], [0 1 0]": {"HSE06": -14, "DD-r²SCAN": -15, "r²SCAN": -10}}}}], "levels": [{"transition": "(0/-1)", "above_the_valence_band_eV": {"HSE06": 1.69, "DD-r²SCAN": 1.87, "r²SCAN": 1.55}, "growth_of_its_distance_from_the_valence_band_meV_per_GPa": {"HSE06": 15, "DD-r²SCAN": 15, "r²SCAN": 11}, "growth_of_its_distance_from_the_conduction_band_meV_per_GPa": {"HSE06": 23, "DD-r²SCAN": 22, "r²SCAN": 24}}], "agreement_of_the_methods": "Each of the defect's volumes and slopes has 3 methods. Of the 9 that aren't close to zero, they agree on every sign, and their range is a median 27% of the largest size. They agree on the order of the charges' volumes.", "series_in_HSE06": {"hydrostatic_pressure": {"volume_change_%": [-1.5, 0.0, 1.5], "pressure_GPa": [3.09, 0.0, -2.88], "band_gap_eV": [3.341, 3.225, 3.11], "charge_0": {"change_in_formation_energy_meV": [-14, 0, 13], "mean_distance_from_Ni_to_its_4_nearest_N_Å": [1.929, 1.939, 1.949]}, "charge_-1": {"change_in_formation_energy_meV": [31, 0, -33], "mean_distance_from_Ni_to_its_4_nearest_N_Å": [2.007, 2.019, 2.031]}, "(0/-1)_above_the_valence_band_eV": [1.739, 1.693, 1.647]}, "biaxial_strain_on_(0 0 1)": {"strain_%": [-2.0, -1.0, 0.0, 1.0, 2.0], "stress_GPa": [-9.77, -4.71, 0.0, 4.37, 8.4], "volume_change_per_unit_strain": 1.52, "band_gap_eV": [3.321, 3.282, 3.225, 3.094, 2.944], "rise_of_the_valence_top_beyond_its_mean_slope_meV": [15, 4, 0, 62, 137], "charge_0": {"change_in_formation_energy_meV": [-40, -17, 0, 12, 20], "mean_distance_from_Ni_to_its_4_nearest_N_Å": [1.918, 1.929, 1.939, 1.95, 1.961]}, "charge_-1": {"change_in_formation_energy_meV": [-40, 13, 0, -86, -190], "mean_distance_from_Ni_to_its_4_nearest_N_Å": [1.992, 2.006, 2.019, 2.032, 2.045]}, "(0/-1)_above_the_valence_band_eV": [1.693, 1.724, 1.693, 1.595, 1.483]}, "uniaxial_stress_along_[1 0 0]_unless_another_is_named": {"strain_%": [-1.0, 0.0, 1.0], "stress_GPa": [-3.15, 0.0, 3.02], "volume_change_per_unit_strain": 0.52, "band_gap_eV": [3.206, 3.225, 3.166], "rise_of_the_valence_top_beyond_its_mean_slope_meV": [39, 0, 36], "charge_0": {"change_in_formation_energy_meV": [-6, 0, 4], "mean_distance_from_Ni_to_its_4_nearest_N_Å": [1.936, 1.939, 1.943]}, "charge_-1": {"direction": ["[1 0 0]", null, "[1 1 0]"], "change_in_formation_energy_meV": [-47, 0, -59], "mean_distance_from_Ni_to_its_4_nearest_N_Å": [2.014, 2.019, 2.023]}, "(0/-1)_above_the_valence_band_eV": [1.652, 1.693, 1.63]}}, "run_times": ["HSE06 relaxation and search for lower states of the perfect supercell, in the DFT code (300 atoms): 44 s on one H100.", "HSE06 relaxation and search for lower states, in the DFT code, 3 runs (300 atoms): 50 to 99 s each on one H200.", "HSE06 relaxations and searches for lower states under strain of the perfect supercell, in the DFT code, 4 runs (300 atoms): 83 to 145 s each on one H200.", "HSE06 relaxations and searches for lower states under strain, in the DFT code, 2 runs (300 atoms): 292 to 695 s each on one H200.", "DD-r²SCAN relaxation and search for lower states of the perfect supercell, in the DFT code (300 atoms): 58 s on one H200.", "DD-r²SCAN relaxation and search for lower states, in the DFT code, 2 runs (300 atoms): 65 to 128 s each on one H200.", "r²SCAN relaxation and search for lower states of the perfect supercell, in the DFT code (300 atoms): 103 s on 32 vCPUs (AMD EPYC).", "r²SCAN relaxation and search for lower states, in the DFT code, 2 runs (300 atoms): 201 to 516 s each on 32 vCPUs (Intel Xeon)."]}